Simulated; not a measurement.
{"material": "Pnma Tl₂BeF₄(001) on Pnma Sb₂S₃(100)", "family": "junctions of semiconductors and insulators", "design": {"substrate": "Sb2S3", "film": "Tl2BeF4", "fit": 1}, "method": "One abrupt interface between two stoichiometric slabs in vacuum, at 0 K, with the film strained to the substrate. Indices are on the axes of each space group's standard setting. Each crystal was relaxed beforehand in r²SCAN+rVV10 in VASP. The learned potential PET-MAD ranked its faces and endings, and with D3 chose the arrangement, and but for magnetic metals and some other magnets set the film's thinning and inner displacements and each slab's far face, which DFT holds as they are. r²SCAN+rVV10 in our DFT code (PAW, 480 eV, dipole correction) relaxed up to 6 Å on each side of the interface, and the same atoms of each slab alone, for up to three pairs of endings. The values are those of the pair with the highest work of separation less the cost of its two cuts, which is the potential's less what the bare slabs gain in DFT. Band edges are those of the unstrained bulk crystals in HSE06, plus any spin–orbit shift from r²SCAN in VASP, lined up by the atoms' potentials in each slab's middle, and followed to the interface along any field there.", "check_against_measurements": {"summary": "The valence offsets were compared with published measurements on 103 pairs, whatever face was measured, and the conduction offsets on 40, many of them derived from measured gaps. They were 0.91 and 0.93 eV off (root mean square). Half of the valence offsets were within 0.38 eV, but 19 missed by over 1 eV, and the worst by 3.9 eV. Sorted afterwards, those with a face that is said to be made neutral by a partly filled plane, or with a warning of a field, did no better than predicting no change, and those with a gap of over 6 eV were about 1.2 eV off. The work and the dipole are unchecked. About a fifth of the library was added after this comparison: most of its magnets, ordered alloys and semimetals, every crystal of over 24 atoms, and those with Pr, Nd or a noble gas.", "properties": {"valence offset": {"bar": "missed, with a mean error in a change of 0.92 eV, against a bar of 0.35 and 1.76 for predicting no change", "least_change_taken_as_resolved": "0.95 eV"}, "conduction offset": {"bar": "missed, with a mean error in a change of 0.70 eV, against a bar of 0.35 and 1.42 for predicting no change", "least_change_taken_as_resolved": "0.95 eV"}}}, "warnings": ["Only those faces of Tl₂BeF₄ that have small cells were tried, so it may have one of lower energy.", "Nothing tests how far the two crystals would react in time, or whether this interface could be grown. Other faces, endings or oxygen contents can give very different values."], "substrate": {"formula": "Sb2S3", "space_group": "Pnma", "lattice_lengths_A": [11.443, 3.839, 11.22], "face": "(100)", "cells_in_the_ending": 1, "outer_planes_before_relaxing": "S, SbS at 0.8 Å, SbS at 1.9 Å, SbS at 2.8 Å", "on_the_relaxed_bare_face": "each element's outermost atom lies at a depth of 0.0 Å for S and 0.7 Å for Sb", "hse06_gap_eV": 1.78, "r2scan_rvv10_gap_without_spin_orbit_coupling_eV": 1.47, "spin_orbit_coupling_included": true, "bare_ionisation_energy_eV": 5.78, "bare_electron_affinity_eV": 4.0}, "film": {"formula": "Tl2BeF4", "space_group": "Pnma", "lattice_lengths_A": [7.598, 5.732, 10.187], "face": "(001)", "cells_in_the_ending": 1, "outer_planes_before_relaxing": "Tl, F₂ at 0.4 Å, TlBeF₂ at 1.1 Å, TlBeF₂ at 2.8 Å", "on_the_relaxed_bare_face": "each element's outermost atom lies at a depth of 0.0 Å for Tl, 1.0 Å for F and 1.7 Å for Be", "note": "The lattice lengths are the unstrained crystal's, and the bare levels the strained film's.", "hse06_gap_eV": 5.07, "r2scan_rvv10_gap_without_spin_orbit_coupling_eV": 4.61, "spin_orbit_coupling_included": true, "bare_ionisation_energy_eV": 6.73, "bare_electron_affinity_eV": 1.66}, "fit": "2 cells of Tl₂BeF₄(001) on 2 of Sb₂S₃(100), with [100] along [010], in 86.1 Å² and 192 atoms; the film is strained by +1.1% and −2.1% in the plane and +0.7% along its normal", "values": {"valence_offset_eV": -1.26, "conduction_offset_eV": 2.03, "work_of_separation_J_per_m2": 0.24, "shortest_distance_across_A": 2.95, "interface_dipole_eV": -0.31, "alignment": "straddling (type I), with the lower conduction edge in Sb₂S₃ and the higher valence edge in Sb₂S₃"}, "standard_errors": {}, "definitions": {"valence_offset_eV": "The film's valence edge less the substrate's.", "conduction_offset_eV": "The film's conduction edge less the substrate's.", "work_of_separation_J_per_m2": "The energy to part the interface into two relaxed slabs, with the film still strained.", "shortest_distance_across_A": "The shortest distance between an atom of the substrate and one of the film.", "interface_dipole_eV": "How far joining raises the film's levels against the substrate's, from where a common vacuum level puts them."}, "search": ["the learned potential PET-MAD, with D3's dispersion, relaxed 32 placings, and has a work of separation of 0.24 J/m² for this one", "Sb₂S₃ ends, before relaxing and in one cell of its face, in S, SbS at 0.8 Å, SbS at 1.9 Å, SbS at 2.8 Å", "Tl₂BeF₄ ends, before relaxing and in one cell of its face, in Tl, F₂ at 0.4 Å, TlBeF₂ at 1.1 Å, TlBeF₂ at 2.8 Å"], "other_endings": [], "bonding": "shortest distance across 2.95 Å (F–Sb, the film's atom first); contacts within 1.17 times their covalent radii and 0.7 Å of both atoms' shortest: none", "structure": {"cell_A": [[7.678, 0.0, 0.0], [0.0, 11.22, 0.0], [0.0, 0.0, 57.6]], "symbols": "S Sb S S Sb Sb S S Sb S S Sb S S Sb Sb S S Sb S S Sb S S Sb Sb S S Sb S S Sb S S Sb Sb S S Sb S S Sb S S Sb Sb S S Sb S S Sb S S Sb Sb S S Sb S S Sb S S Sb Sb S S Sb S S Sb S S Sb Sb S S Sb S Tl F F Tl F Be F F Be F Tl F F Tl Tl F F Tl F Be F F Be F Tl F F Tl Tl F F Tl F Be F F Be F Tl F F Tl Tl F F Tl F Be F F Be F Tl F F Tl Tl F F Tl F Be F F Be F Tl F F Tl Tl F F Tl F Be F F Be F Tl F F Tl Tl F F Tl F Be F F Be F Tl F F Tl Tl F F Tl F Be F F Be F Tl F F Tl", "substrate_atoms": 80, "positions_from_the_learned_potential_A": [[0.95, 2.08, 7.08], [2.87, 0.43, 7.77], [2.87, 4.95, 7.82], [0.96, 9.77, 8.9], [0.95, 3.83, 9.01], [2.87, 7.6, 9.76], [2.87, 1.31, 10.04], [0.95, 6.25, 10.8], [0.95, 10.8, 11.14], [2.87, 9.02, 11.81], [0.96, 3.47, 12.81], [2.88, 5.22, 13.47], [2.88, 0.68, 13.74], [0.96, 6.98, 14.59], [0.96, 1.95, 14.83], [2.88, 9.27, 15.49], [2.88, 4.24, 15.73], [0.96, 10.54, 16.58], [0.96, 6.0, 16.85], [2.88, 7.75, 17.5], [0.96, 2.14, 18.54], [2.88, 0.39, 19.19], [2.88, 4.93, 19.46], [0.96, 9.85, 20.31], [0.96, 3.66, 20.55], [2.88, 7.56, 21.21], [2.88, 1.37, 21.45], [0.96, 6.29, 22.3], [0.96, 10.83, 22.57], [2.88, 9.08, 23.23], [0.98, 3.45, 24.24], [2.9, 5.21, 24.89], [2.89, 0.67, 25.25], [0.95, 6.96, 25.98], [0.95, 2.05, 26.29], [2.87, 9.47, 26.93], [2.87, 4.23, 27.16], [0.96, 10.56, 28.16], [0.98, 5.99, 28.22], [2.88, 7.73, 28.89], [4.79, 2.08, 7.08], [6.71, 0.43, 7.77], [6.71, 4.95, 7.82], [4.79, 9.77, 8.9], [4.79, 3.83, 9.01], [6.71, 7.6, 9.76], [6.71, 1.31, 10.04], [4.79, 6.25, 10.8], [4.79, 10.8, 11.14], [6.71, 9.02, 11.81], [4.8, 3.47, 12.81], [6.72, 5.22, 13.47], [6.72, 0.68, 13.74], [4.8, 6.98, 14.59], [4.8, 1.95, 14.83], [6.72, 9.27, 15.49], [6.72, 4.24, 15.73], [4.8, 10.54, 16.58], [4.8, 6.0, 16.85], [6.72, 7.75, 17.5], [4.8, 2.14, 18.54], [6.72, 0.39, 19.19], [6.72, 4.93, 19.46], [4.8, 9.85, 20.31], [4.8, 3.66, 20.55], [6.72, 7.56, 21.21], [6.72, 1.37, 21.45], [4.8, 6.29, 22.3], [4.8, 10.83, 22.57], [6.72, 9.08, 23.23], [4.79, 3.45, 24.26], [6.71, 5.26, 24.92], [6.72, 0.7, 25.24], [4.82, 6.94, 26.03], [4.81, 1.98, 26.29], [6.72, 9.4, 26.97], [6.75, 4.19, 27.15], [4.8, 10.58, 28.13], [4.78, 6.1, 28.34], [6.73, 7.72, 28.93], [2.67, 10.14, 50.52], [0.67, 6.05, 49.82], [0.66, 8.63, 49.82], [5.72, 7.34, 49.49], [2.8, 7.35, 49.32], [1.25, 7.34, 49.2], [5.12, 10.14, 49.34], [0.76, 7.34, 47.7], [4.75, 10.14, 47.84], [3.2, 10.15, 47.69], [0.34, 10.15, 47.48], [5.38, 0.19, 47.18], [5.37, 8.88, 47.18], [3.13, 7.34, 46.53], [6.88, 7.34, 45.26], [1.52, 0.19, 44.81], [1.52, 8.88, 44.82], [4.19, 10.15, 44.26], [7.07, 10.19, 44.24], [0.93, 10.14, 44.14], [4.46, 7.36, 43.98], [1.4, 10.12, 42.65], [4.93, 7.34, 42.48], [6.47, 7.3, 42.38], [1.66, 7.33, 42.37], [4.34, 6.08, 41.81], [4.33, 8.6, 41.81], [6.66, 10.14, 41.36], [2.82, 10.14, 40.13], [0.5, 6.08, 39.68], [0.49, 8.6, 39.68], [5.5, 7.33, 39.13], [2.63, 7.3, 39.12], [1.09, 7.34, 39.01], [5.24, 10.13, 38.85], [0.62, 7.36, 37.52], [4.77, 10.15, 37.35], [3.23, 10.18, 37.26], [0.35, 10.15, 37.24], [5.35, 0.18, 36.67], [5.36, 8.88, 36.68], [3.05, 7.33, 36.15], [6.93, 7.34, 34.93], [1.6, 0.24, 34.31], [1.54, 8.94, 34.47], [4.22, 10.13, 33.93], [7.08, 10.21, 33.97], [0.93, 10.18, 33.75], [4.54, 7.23, 33.67], [1.3, 10.12, 32.24], [5.13, 7.32, 32.2], [6.67, 7.24, 32.23], [1.86, 7.4, 32.02], [4.56, 6.12, 31.41], [4.62, 8.67, 31.66], [6.53, 10.28, 31.0], [2.67, 4.53, 50.52], [0.67, 0.44, 49.82], [0.66, 3.02, 49.82], [5.72, 1.73, 49.49], [2.8, 1.74, 49.32], [1.25, 1.73, 49.2], [5.12, 4.53, 49.34], [0.76, 1.73, 47.7], [4.75, 4.53, 47.84], [3.2, 4.54, 47.69], [0.34, 4.54, 47.48], [5.38, 5.8, 47.18], [5.37, 3.27, 47.18], [3.13, 1.73, 46.53], [6.88, 1.73, 45.26], [1.52, 5.8, 44.81], [1.52, 3.27, 44.82], [4.19, 4.54, 44.26], [7.07, 4.58, 44.24], [0.93, 4.53, 44.14], [4.46, 1.75, 43.98], [1.4, 4.51, 42.65], [4.93, 1.73, 42.48], [6.47, 1.69, 42.38], [1.66, 1.72, 42.37], [4.34, 0.47, 41.81], [4.33, 2.99, 41.81], [6.66, 4.53, 41.36], [2.82, 4.53, 40.13], [0.5, 0.47, 39.68], [0.49, 2.99, 39.68], [5.5, 1.72, 39.13], [2.63, 1.69, 39.12], [1.09, 1.73, 39.01], [5.24, 4.51, 38.85], [0.62, 1.75, 37.52], [4.77, 4.54, 37.35], [3.23, 4.57, 37.26], [0.35, 4.54, 37.24], [5.35, 5.79, 36.67], [5.36, 3.27, 36.68], [3.05, 1.73, 36.15], [6.97, 1.73, 34.95], [1.45, 5.71, 34.46], [1.54, 3.2, 34.24], [4.12, 4.53, 33.94], [7.03, 4.44, 33.73], [0.91, 4.49, 33.66], [4.6, 1.76, 33.8], [1.35, 4.6, 32.18], [5.01, 1.77, 32.28], [6.55, 1.76, 32.13], [1.84, 1.63, 31.85], [4.37, 0.51, 31.68], [4.43, 3.06, 31.67], [6.59, 4.43, 31.07]], "relaxed_positions_A": [[0.95, 2.08, 7.08], [2.87, 0.43, 7.77], [2.87, 4.95, 7.82], [0.96, 9.77, 8.9], [0.95, 3.83, 9.01], [2.87, 7.6, 9.76], [2.87, 1.31, 10.04], [0.95, 6.25, 10.8], [0.95, 10.8, 11.14], [2.87, 9.02, 11.81], [0.96, 3.47, 12.81], [2.88, 5.22, 13.47], [2.88, 0.68, 13.74], [0.96, 6.98, 14.59], [0.96, 1.95, 14.83], [2.88, 9.27, 15.49], [2.88, 4.24, 15.73], [0.96, 10.54, 16.58], [0.96, 6.0, 16.85], [2.88, 7.75, 17.5], [0.96, 2.14, 18.54], [2.88, 0.39, 19.19], [2.88, 4.93, 19.46], [0.96, 9.85, 20.31], [0.96, 3.66, 20.55], [2.88, 7.56, 21.21], [2.88, 1.37, 21.45], [0.96, 6.29, 22.3], [0.96, 10.83, 22.57], [2.88, 9.08, 23.23], [0.96, 3.45, 24.24], [2.89, 5.22, 24.91], [2.89, 0.67, 25.23], [0.96, 6.96, 26.02], [0.96, 2.02, 26.28], [2.87, 9.42, 26.98], [2.86, 4.22, 27.17], [0.96, 10.57, 28.16], [0.97, 5.97, 28.24], [2.87, 7.76, 28.94], [4.79, 2.08, 7.08], [6.71, 0.43, 7.77], [6.71, 4.95, 7.82], [4.79, 9.77, 8.9], [4.79, 3.83, 9.01], [6.71, 7.6, 9.76], [6.71, 1.31, 10.04], [4.79, 6.25, 10.8], [4.79, 10.8, 11.14], [6.71, 9.02, 11.81], [4.8, 3.47, 12.81], [6.72, 5.22, 13.47], [6.72, 0.68, 13.74], [4.8, 6.98, 14.59], [4.8, 1.95, 14.83], [6.72, 9.27, 15.49], [6.72, 4.24, 15.73], [4.8, 10.54, 16.58], [4.8, 6.0, 16.85], [6.72, 7.75, 17.5], [4.8, 2.14, 18.54], [6.72, 0.39, 19.19], [6.72, 4.93, 19.46], [4.8, 9.85, 20.31], [4.8, 3.66, 20.55], [6.72, 7.56, 21.21], [6.72, 1.37, 21.45], [4.8, 6.29, 22.3], [4.8, 10.83, 22.57], [6.72, 9.08, 23.23], [4.8, 3.45, 24.28], [6.7, 5.25, 24.94], [6.72, 0.67, 25.22], [4.8, 6.95, 26.06], [4.8, 1.95, 26.29], [6.72, 9.39, 26.98], [6.75, 4.21, 27.17], [4.8, 10.59, 28.13], [4.77, 6.13, 28.39], [6.73, 7.73, 28.95], [2.66, 10.14, 50.46], [0.67, 6.05, 49.77], [0.65, 8.62, 49.76], [5.71, 7.34, 49.44], [2.79, 7.35, 49.26], [1.24, 7.34, 49.14], [5.11, 10.14, 49.28], [0.76, 7.34, 47.64], [4.74, 10.14, 47.78], [3.19, 10.15, 47.63], [0.34, 10.14, 47.43], [5.37, 0.18, 47.12], [5.37, 8.87, 47.12], [3.13, 7.33, 46.48], [6.87, 7.33, 45.2], [1.51, 0.18, 44.76], [1.52, 8.88, 44.76], [4.18, 10.14, 44.2], [7.06, 10.18, 44.18], [0.92, 10.14, 44.09], [4.46, 7.36, 43.92], [1.39, 10.11, 42.59], [4.92, 7.33, 42.43], [6.46, 7.3, 42.32], [1.65, 7.33, 42.31], [4.33, 6.07, 41.76], [4.33, 8.6, 41.75], [6.65, 10.14, 41.31], [2.81, 10.14, 40.07], [0.5, 6.08, 39.63], [0.49, 8.6, 39.63], [5.5, 7.33, 39.07], [2.62, 7.3, 39.06], [1.08, 7.33, 38.95], [5.23, 10.12, 38.79], [0.62, 7.36, 37.46], [4.76, 10.14, 37.3], [3.22, 10.18, 37.2], [0.34, 10.14, 37.18], [5.35, 0.18, 36.62], [5.35, 8.88, 36.63], [3.04, 7.34, 36.14], [6.91, 7.34, 34.91], [1.59, 0.23, 34.29], [1.51, 8.93, 34.46], [4.22, 10.13, 33.9], [7.07, 10.21, 33.85], [0.94, 10.16, 33.71], [4.51, 7.22, 33.61], [1.36, 10.08, 32.23], [5.14, 7.33, 32.16], [6.68, 7.2, 32.22], [1.89, 7.39, 32.1], [4.56, 6.16, 31.32], [4.68, 8.71, 31.65], [6.57, 10.32, 31.0], [2.66, 4.53, 50.46], [0.67, 0.44, 49.77], [0.65, 3.01, 49.76], [5.71, 1.73, 49.44], [2.79, 1.74, 49.26], [1.24, 1.73, 49.14], [5.11, 4.53, 49.28], [0.76, 1.73, 47.64], [4.74, 4.53, 47.78], [3.19, 4.54, 47.63], [0.34, 4.53, 47.43], [5.37, 5.79, 47.12], [5.37, 3.26, 47.12], [3.13, 1.72, 46.48], [6.87, 1.72, 45.2], [1.51, 5.79, 44.76], [1.52, 3.27, 44.76], [4.18, 4.53, 44.2], [7.06, 4.57, 44.18], [0.92, 4.53, 44.09], [4.46, 1.75, 43.92], [1.39, 4.5, 42.59], [4.92, 1.72, 42.43], [6.46, 1.69, 42.32], [1.65, 1.72, 42.31], [4.33, 0.46, 41.76], [4.33, 2.99, 41.75], [6.65, 4.53, 41.31], [2.81, 4.53, 40.07], [0.5, 0.47, 39.63], [0.49, 2.99, 39.63], [5.5, 1.72, 39.07], [2.62, 1.69, 39.06], [1.08, 1.72, 38.95], [5.23, 4.51, 38.79], [0.62, 1.75, 37.46], [4.76, 4.53, 37.3], [3.22, 4.57, 37.2], [0.34, 4.53, 37.18], [5.35, 5.79, 36.62], [5.35, 3.27, 36.63], [3.05, 1.71, 36.13], [6.95, 1.72, 34.93], [1.45, 5.72, 34.43], [1.54, 3.21, 34.22], [4.12, 4.53, 33.95], [7.03, 4.44, 33.69], [0.91, 4.5, 33.63], [4.57, 1.76, 33.77], [1.36, 4.62, 32.15], [5.0, 1.79, 32.25], [6.55, 1.8, 32.12], [1.86, 1.65, 31.92], [4.38, 0.52, 31.64], [4.42, 3.08, 31.65], [6.59, 4.44, 31.08]], "largest_force_eV_per_A": 0.078}, "run_times": ["structure search with the learned potential PET-MAD and D3 (192 atoms): 628 s on 16 vCPUs (AMD EPYC).", "r²SCAN+rVV10 potentials and edges of a bulk crystal in our DFT code, 2 runs (20 to 28 atoms): 6 to 10 s each on 16 vCPUs (AMD EPYC).", "HSE06 band edges of a bulk crystal in our DFT code (20 atoms): 18 s on 16 vCPUs (AMD EPYC).", "HSE06 band edges of a bulk crystal in our DFT code (28 atoms): 10 s on 60 vCPUs (AMD EPYC).", "r²SCAN+rVV10 relaxation of a slab in our DFT code, 3 runs (80 to 192 atoms): 45 to 292 s each on 16 vCPUs (AMD EPYC).", "r²SCAN+rVV10 single point of a slab in our DFT code, 3 runs (80 to 192 atoms): 38 to 223 s each on 16 vCPUs (AMD EPYC)."]}